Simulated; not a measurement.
{"reaction": "NbI5 + N2H4 → Nb(NH2NH)I4 + HI", "what": "Protolysis in the gas: the NH2NH of N2H4 takes the place of I on Nb, and that leaves with its H.", "about": "One reaction of two uncharged molecules in the gas. The first is a precursor for atomic layer or chemical vapour deposition, a fragment of one or the product of its earlier exchanges, and the other a co-reactant, etchant, by-product or radical that it may meet. Such reactions run where doses overlap, and are only analogues of those on a surface. The reaction was listed by rule, so the same pair may react faster in another way, and its molecules may never have been made. Each is taken as a monomer, though some, such as BH3 and many of Al's, dimerise. Formulas show which atoms are joined, and no multiple bonds.", "method": {"program": "PySCF 2.15.1, in Gaussian basis sets with density fitting. Elements beyond Kr have scalar-relativistic core potentials, and lighter ones no relativity.", "search": "The learned potential OrbMol-v2 searched each molecule's shapes, conformers and spins. It sought the path from random guesses with the bonds half made, and by drawing the free molecules together, and followed each saddle down on both sides. Isomers of one complex are taken to interconvert freely.", "structures": "The lowest few forms of each molecule and the lowest path's saddles were relaxed in ωB97X-D3(BJ), in def2-TZVP with def2-SVP on C and H. So were that path's intermediates, and the reactants' complex and the deepest one where the potential binds them by over 34 kJ/mol, in one whole spin. That functional also gave the harmonic vibrations (by finite differences), the dipoles, the Mayer bond orders and the Hirshfeld charges, whose free atoms are spherical, spin-restricted Hartree–Fock ones.", "energies": "Single points on those structures in def2-TZVPD, with no counterpoise correction. ωB97M-V is the main method, and each molecule has the spin that is lowest in it. Open shells are unrestricted, and so is a singlet saddle, pair's complex or molecule with a partly filled d shell, where ωB97X-D3(BJ) finds that lower. Those states were tested for stability only in that functional, from which the others start. The d⁰ molecules of Cr, Ru and Os were tested too, unless a doubt says otherwise, but are taken as open shells only where all four functionals prefer that by 8 kJ/mol or more, since exact exchange favours it. Other singlet molecules are restricted and untested. r²SCAN has no exact exchange, and usually puts barriers too low. Spin–orbit coupling is left out, but for the levels of free O, OH and halogen atoms, which are from separate first-order PBE0 runs in our DFT code.", "CCSD(T)": "On restricted Hartree–Fock orbitals with a frozen core, in def2-TZVPP, plus MP2's change on going to def2-QZVPP. It isn't extrapolated to a complete basis. Transition metals' outer s and p shells, and the d shells of Ga to Br and In to I, are correlated in these valence bases with no counterpoise correction, which overbinds their saddles and complexes (by up to 26 kJ/mol, or 39%, in a few tests in MP2).", "thermal_terms": "Ideal gases at 1 bar, of rigid rotors with unscaled harmonic vibrations, each in one conformer. The entropy of modes under about 100 cm⁻¹ is damped by Grimme's formula. All the methods share these terms.", "rates": "Transition-state theory from the free reactants over each saddle, with Eckart's tunnelling. That is in series with their meeting, as hard spheres 5 Å across, and with the products' parting, by detailed balance with such a meeting (or for a single product, with its falling apart at kT/h). They're forward rates, in the limit of high pressure, with any complex in a steady state. An error of 10 kJ/mol changes one eightfold at 300 °C. The shared entropies' error can be tenfold too, and isn't in the spread."}, "known_errors": ["Against measurements on small molecules, ωB97M-V missed three of our five marks. Its reaction enthalpies are off by 7 kJ/mol on average (8%) in 27 cases with no transition metal, which passed, and by 20 (24%) in 14 with one, which missed. Its 16 rates of abstraction are off threefold on average, which passed. Its 12 other rates are off twentyfold, and their changes between like cases by 106%, which missed. The worst are its only two of transition metals: Ti(NMe2)4 with NH3 is ten million times too slow, for no known reason, and Fe(CO)4 with H2, which changes spin, 20,000 times too fast. Its 20 activation energies are off by 7 kJ/mol (42%), which missed. In that order CCSD(T), which lacks that Ti case, is off by 6%, 16%, elevenfold, eightfold and 21%. Four more cases have no calculated rate. Nearly all the rates are of silanes and germanes, and none is of Mo, W, Ru, Rh or Ir, nor of an exchange between centres, a silylation, an addition to an oxo or a transfer of O.", "In 47 random cases with a rate, most of them small, a separate search from other random starts gave one over ten times higher in 1 (2%), by 300,000 times, and over ten times lower in 2.", "DFT refines only the potential's lowest saddle for a stage, unless that fails. "], "molecules": {"NbI5": {"spin": "singlet", "reacting_bonds": ["Nb–I 2.60 Å, order 1.27"], "charges_e": ["Nb +0.46"], "dipole_D": 0.14, "symmetry_number": 6}, "N2H4": {"spin": "singlet", "reacting_bonds": ["H–N 1.02 Å, order 0.99"], "dipole_D": 2.04, "symmetry_number": 2}, "Nb(NH2NH)I4": {"spin": "singlet", "reacting_bonds": ["Nb–N 1.92 Å, order 1.04; summed over that group's 2 donor atoms, 1.53"], "charges_e": ["Nb +0.52"], "dipole_D": 6.35, "symmetry_number": 1}, "HI": {"spin": "singlet", "reacting_bonds": ["H–I 1.61 Å, order 0.99"], "dipole_D": 0.51, "symmetry_number": 1}}, "reaction_enthalpy_at_298_K_kJ_mol": {"ωB97M-V": -67.7, "PW6B95-D3(BJ)": -43.1, "PBE0-D3(BJ)": -46.6, "r²SCAN-D4": -48.5, "CCSD(T)": -50.7, "range": "24.6 kJ/mol, 48% of their mean size", "signs": "agree"}, "of_which_zero_point_kJ_mol": -10.5, "reaction_entropy_at_298_K_J_mol_K": -24.0, "ωB97M-V_reaction_free_energy_at_1_bar_kJ_mol": {"100 °C": -59.3, "200 °C": -57.9, "300 °C": -56.8, "400 °C": -56.0}, "paths": [{"whole_spin": "singlet", "tries": 232, "path": "The lowest that one search found. A lower one may exist.", "another_search": "Those tries were in two searches, and the other's path is 2.9 powers of ten slower at 300 °C in ωB97M-V.", "stages": [{"saddle_between": "the reactants' complex and an intermediate that of the reacting bonds has only the old H–N and the new Nb–N, by descents in DFT", "imaginary_mode_cm-1": "50i", "enthalpy_over_the_free_reactants_at_298_K_kJ_mol": {"ωB97M-V": -58.3, "PW6B95-D3(BJ)": -52.1, "PBE0-D3(BJ)": -59.0, "r²SCAN-D4": -55.4, "range": "6.9 kJ/mol, 12% of their mean size", "signs": "agree"}, "of_which_zero_point_kJ_mol": 8.3, "entropy_at_298_K_J_mol_K": -201.5, "parting": ["Nb–I 3.90 Å, order 0.19", "H–N 1.05 Å, order 0.81"], "forming": ["Nb–N 2.18 Å, order 0.60; summed over that group's 2 donor atoms, 1.20", "H–I 2.39 Å, order 0.22"], "other_bonds_between_the_two": ["I–H 2.39 Å, order 0.22"], "charge_on_the_first_reactants_atoms_e": -0.32, "structure_Å": "Nb 0.00 0.00 0.00; I -1.40 -2.22 0.12; I -0.48 0.46 2.50; I 0.29 3.86 0.47; I 1.92 -1.76 -0.87; I -1.78 1.06 -1.55; N 1.44 1.28 -1.02; H 2.09 0.93 -1.72; H 1.14 2.28 -1.10; N 1.87 1.09 0.31; H 2.76 0.62 0.39; H 1.75 2.00 0.81"}, {"saddle_between": "an intermediate that of the reacting bonds has only the old H–N and the new Nb–N and the products' complex, by descents in DFT", "imaginary_mode_cm-1": "236i", "enthalpy_over_the_free_reactants_at_298_K_kJ_mol": {"ωB97M-V": -52.9, "PW6B95-D3(BJ)": -40.7, "PBE0-D3(BJ)": -54.1, "r²SCAN-D4": -60.6, "range": "19.9 kJ/mol, 38% of their mean size", "signs": "agree"}, "of_which_zero_point_kJ_mol": -8.9, "entropy_at_298_K_J_mol_K": -170.6, "parting": ["Nb–I 4.73 Å, order 0.04", "H–N 1.55 Å, order 0.15"], "forming": ["Nb–N 2.04 Å, order 0.85; summed over that group's 2 donor atoms, 1.39", "H–I 1.72 Å, order 0.80"], "charge_on_the_first_reactants_atoms_e": -0.17, "structure_Å": "Nb 0.00 0.00 0.00; I 0.52 2.54 0.18; I -0.18 -1.38 2.24; I -2.69 0.44 0.20; I 1.46 -1.84 -4.10; I 2.46 -0.78 -0.43; N -0.44 -0.39 -1.95; H -1.28 -0.02 -2.40; H 0.56 -0.82 -3.05; N -0.67 -1.62 -1.31; H -1.64 -1.90 -1.24; H -0.06 -2.35 -1.69"}], "lowest_complexes_found": [{"what": "the reactants' complex", "enthalpy_over_the_free_reactants_at_298_K_kJ_mol": {"ωB97M-V": -120.0, "PW6B95-D3(BJ)": -111.7, "PBE0-D3(BJ)": -110.1, "r²SCAN-D4": -97.5, "range": "22.5 kJ/mol, 20% of their mean size", "signs": "agree"}, "entropy_at_298_K_J_mol_K": -183.6, "parting": ["Nb–I 2.70 Å, order 1.11", "H–N 1.01 Å, order 0.91"], "forming": ["Nb–N 2.24 Å, order 0.51; summed over that group's 2 donor atoms, 1.01", "H–I 2.87 Å, order 0.00"], "charge_on_the_first_reactants_atoms_e": -0.41}, {"what": "an intermediate that of the reacting bonds has only the old H–N and the new Nb–N", "enthalpy_over_the_free_reactants_at_298_K_kJ_mol": {"ωB97M-V": -66.0, "PW6B95-D3(BJ)": -67.2, "PBE0-D3(BJ)": -78.4, "r²SCAN-D4": -82.8, "range": "16.8 kJ/mol, 23% of their mean size", "signs": "agree"}, "entropy_at_298_K_J_mol_K": -177.7, "parting": ["Nb–I 4.63 Å, order 0.10", "H–N 1.05 Å, order 0.82"], "forming": ["Nb–N 2.17 Å, order 0.60; summed over that group's 2 donor atoms, 1.19", "H–I 2.38 Å, order 0.25"], "other_bonds_between_the_two": ["I–H 2.39 Å, order 0.24"], "charge_on_the_first_reactants_atoms_e": -0.3}]}], "rates": {"°C": [100, 200, 300, 400], "log10_rate_constant_cm3_per_molecule_and_s": {"ωB97M-V": [-9.5, -10.4, -11.3, -11.9], "PW6B95-D3(BJ)": [-10.1, -11.2, -12.0, -12.5], "PBE0-D3(BJ)": [-9.5, -10.3, -11.2, -11.9], "r²SCAN-D4": [-9.6, -10.6, -11.5, -12.1], "range": [0.6, 0.9, 0.8, 0.6]}, "ωB97M-V_log10_chance_per_collision": [-0.1, -1.0, -2.0, -2.7], "ωB97M-V_limited_at_300_°C_by": "a saddle", "ωB97M-V_tunnelling_factor_at_the_highest_saddle": [1.0, 1.0, 1.0, 1.0]}, "doubts": ["Some of these results are doubtful; see the notes after them."], "notes_on_the_results": {"doubts": ["Its highest saddle lies below the free reactants in electronic energy, where transition-state theory overstates the rate. No barrier was sought on the way into the complex before it."]}, "run_times": ["search over shapes, conformers and spins, with the learned potential OrbMol-v2, 4 runs (2 to 10 atoms): 7 to 36 s each on 4 vCPUs (AMD EPYC, Intel Xeon).", "ωB97X-D3(BJ) relaxations and vibrations, and single points in four functionals, in PySCF (6 atoms): 2,190 s on 8 vCPUs (AMD EPYC).", "ωB97X-D3(BJ) relaxations and vibrations, and single points in four functionals, in PySCF, 2 runs (2 to 6 atoms): 11 to 35 s each on 4 vCPUs (AMD EPYC).", "ωB97X-D3(BJ) relaxations and vibrations, and single points in four functionals, in PySCF (10 atoms): 2,369 s on 16 vCPUs (Intel Xeon).", "search for a reaction's path, with the learned potential OrbMol-v2, 2 runs (12 atoms): 209 to 412 s each on 16 vCPUs (Intel Xeon).", "ωB97X-D3(BJ) saddle search and vibrations, and single points in four functionals, in PySCF, 4 runs (12 atoms): 4,678 to 7,656 s each on 16 vCPUs (AMD EPYC, Intel Xeon).", "ωB97X-D3(BJ) relaxation of a complex, its vibrations, and single points in four functionals, in PySCF, 4 runs (12 atoms): 1,863 to 2,751 s each on 16 vCPUs (AMD EPYC).", "CCSD(T) in a triple-zeta basis, and MP2 in that and a quadruple-zeta one, in PySCF, 2 runs (6 to 10 atoms): 2,899 to 7,052 s each on 32 vCPUs (AMD EPYC).", "CCSD(T) in a triple-zeta basis, and MP2 in that and a quadruple-zeta one, in PySCF, 2 runs (2 to 6 atoms): 5 to 22 s each on 4 vCPUs (AMD EPYC)."]}